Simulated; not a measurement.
{"title": "Electromigration barriers: the Al interstitial in Al3Ni", "crystal": {"formula": "Al3Ni", "structure": "space group Pnma", "space group": "Pnma (62)", "r²SCAN conventional cell's edges in Å, and its angles": [6.584, 7.307, 4.767, 90.0, 90.0, 90.0]}, "method": "Plane-wave PAW DFT in our DFT code, in a periodic cell of 128 sites, at the perfect crystal's lattice at 0 K, with no spin–orbit coupling or zero-point energy. The learned potential PET-MAD proposed the starting structures, and gives none of the values. Structures and vibrations are r²SCAN's, without spin, with 0.25 eV of Gaussian smearing and k-points about 0.24 Å⁻¹ apart. Energies are single points on an interpolated mesh that is three times as fine, extrapolated from 0.15 eV of smearing to none, each with a search for lower electronic and magnetic states at 0.33 Å⁻¹. PBEsol and RPBE take those structures, scaled to their own volumes of the crystal. The smooth cutoff's middle is 480 eV in r²SCAN and 360 eV in the others. Each energy is corrected to zero pressure, by r²SCAN's stress and bulk modulus. The vibrations of the saddle of hop 1, the saddle of hop 2, the saddle of hop 5, the saddle of hop 6, the saddle of hop 7, the saddle of hop 8, the saddle of hop 9, the saddle of hop 10 and the saddle of hop 13 were run separately, in 129 minutes on an H100, and aren't among its listed runs.", "lab_check": "This method missed its lab check. The main method differed from the measured values of 12 energies of vacancies' formation and migration by 12% on average; 5 elements' activation energies of self-diffusion by 3% on average; 5 elements' diffusion coefficients at high temperatures by a factor of 6.9 on average (all too low); 7 tracers' activation energies in compounds by 27% on average (5 too high); and 4 tracers' diffusion coefficients in compounds by a factor of 110 on average (all too low). Those are in Al, Co, Cu, Mo, MoSi2, Ni2Si, Ni3Al, NiAl, TiAl and W, and we found no firm value for Ru, Rh or Ir. Only the compounds' tracers were outside our limits. Compounds were taken as exactly stoichiometric, though a slight excess of one element can move their energies by more than these misses.", "our_tests": "In r²SCAN, in five or six crystals of high symmetry, cells of over twice the size moved 24 single defects' formation energies by 2% on average (0.13 eV at most), and 10 vacancies' barriers by 2% (0.08 eV). One of those cells' 9 searches for an interstitial missed its lowest form, by 0.2 eV. Denser k-points moved such energies by under 1% on average, and prefactors by up to threefold. A second search, on another potential, repeated 20 of 20 defects' barriers, and VASP's single points differed on 13 by under 1% on average (0.04 eV at most). A search can still miss a lower form or route. ", "about": "As this defect travels it carries 1 Al atom with it. A migration barrier is the highest saddle of the lowest route found on which the defect advances without end, over the lowest form that has the same atoms, which needn't lie on that route. How much it carries depends on its number too, so the activation energy adds its formation energy, with atoms taken from or given to the bulk. That is an effective energy at 300 °C, with the chemical potentials that the bulk's single defects set at the exact composition. Rates are from classical harmonic transition-state theory, with the forms in equilibrium with each other, and are poor for barriers under about 0.15 eV. All methods use r²SCAN's vibrations of all the free atoms, in which any mode under 1.0 THz counts as that, but for a saddle's unstable one. Diffusion is that of a walk on the listed hops. A hop with no prefactor of its own takes that of r²SCAN's limiting one, and a form with no vibrations of its own takes the entropy of r²SCAN's lowest. The walk's count of parallel paths can be threefold off. The temperatures stand for a working chip, an accelerated test and the hottest step in making its wiring, at zero pressure. The current's force isn't calculated here. Lengths are in Å, volumes in Å³, charges in e and moments in μB. Bader charges are rough, and are left out where the program found their basins unstable. In r²SCAN the Al interstitial rests at 0 K as Al on Ni's site and Ni interstitial, which is 0.37 eV lower, and its barrier counts from there.", "search": {"about": "The potential tried the extra atom's hops, alone and in exchange with a neighbour. The defect could have at most two further misplaced atoms or empty sites, within about 5 Å. It sought no saddle over 7 eV. r²SCAN screened the likely hops by single points, and refined the lowest routes by climbing-image elastic bands.", "on the potential": {"forms": 8, "elastic bands": 396}, "in r²SCAN": {"single points": 26, "relaxations": 12, "elastic bands": 22}}, "effective formation energy of its lowest form, eV": {"r²SCAN": 2.02, "PBEsol": 2.0, "RPBE": 1.84, "spread": "0.18 eV, or 9% of their mean size"}, "binding energy of form 1 against its parts far apart (Al on Ni's site and Ni interstitial), in eV, positive if bound": {"r²SCAN": 0.81, "PBEsol": 0.76, "RPBE": 0.71}, "supercell": [[-13.1669, 0.0, 0.0], [-6.5835, -7.3073, -9.5349], [6.5835, -7.3073, 9.5349]], "perfect crystal, in r²SCAN": {"Al": {"mean Bader charge": 1.48, "mean Bader volume": 8.9}, "Ni": {"mean Bader charge": -4.43, "mean Bader volume": 30.5}}, "forms, with energies over each method's lowest": [{"form": 1, "energy, eV": {"r²SCAN": 0.0, "PBEsol": 0.0, "RPBE": 0.0}, "in r²SCAN": {"parts": [{"part": "Al on Ni's site", "neighbours": {"Ni": "1 at 2.42", "Al": "3 at 2.59, 1 at 2.63, 1 at 2.65, 1 at 2.67, 1 at 2.70, 1 at 2.71, 1 at 2.90"}}, {"part": "Ni interstitial", "neighbours": {"Al": "2 at 2.27, 1 at 2.30, 1 at 2.42, 2 at 2.46, 1 at 2.52, 1 at 2.58", "Ni": "1 at 2.64, 1 at 2.82"}}], "the parts' distances from each other, from an antisite's lattice site": [2.65], "other atoms far off any site, with that distance": [["Al", 0.71]], "structure": {"elements, in order": "Al97Ni32", "positions": [[-13.0792, -5.4819, -0.4204], [-12.1007, -4.0422, -3.0396], [-12.1092, -6.9355, -3.0677], [-10.9605, -3.228, -0.6551], [-8.8105, -4.0828, -4.2024], [-1.1146, -7.5948, 7.8444], [-8.7796, -6.9329, -4.1371], [-7.8741, -2.8766, -2.0256], [-4.4568, -7.6914, 8.9175], [-10.0207, -5.4997, -2.0423], [-0.0046, -9.1123, 5.1351], [-3.47, -8.9891, 6.712], [-6.5049, -6.1254, -0.0934], [-5.2475, -3.943, -3.0283], [-5.3267, -7.0034, -3.0601], [-4.1556, -3.1684, -0.6877], [-15.366, -4.0556, -4.0889], [-7.7123, -7.6965, 7.8063], [-15.3386, -6.9163, -4.1215], [-14.3136, -3.2351, -1.7258], [2.1895, -7.6902, 8.8965], [-3.1955, -5.5282, -1.9644], [-6.6553, -9.1272, 5.1835], [3.2473, -9.0477, 6.7144], [-6.516, -5.4858, 4.3701], [-5.5316, -4.0594, 1.616], [-5.3027, -6.8957, 1.9571], [-4.4441, -3.2659, 4.0887], [-2.101, -4.0715, 0.6651], [-7.7119, -7.7197, -6.5143], [-2.1578, -6.8906, 0.6605], [-1.0971, -3.2395, 3.0337], [-11.0185, -7.7365, -5.4236], [-3.1799, -5.4389, 2.8046], [-0.0286, -1.8288, 0.4053], [-3.3611, -1.8477, 1.9914], [-13.1103, -12.771, -0.3984], [-12.051, -11.3757, -3.0386], [-5.485, -6.8734, 6.5229], [-11.0268, -10.566, -0.6417], [-8.7535, -11.3696, -4.1287], [-7.7707, -7.8669, -1.7669], [-2.1316, -6.8649, 5.3969], [-7.7066, -10.5775, -1.712], [-11.0354, -7.7278, -0.6686], [-9.8211, -12.7951, -1.9854], [-6.6367, -9.1215, -4.3711], [-9.9715, -9.1843, -2.8051], [-13.1289, -5.4813, -5.1637], [-5.4697, -11.3777, 1.7564], [-12.0621, -6.9094, -7.804], [-4.4375, -10.5596, 4.132], [-2.1752, -11.3718, 0.6524], [-1.1081, -7.7147, 3.03], [-8.7479, -6.8641, -8.8847], [-1.123, -10.5409, 3.0177], [-4.3936, -7.7587, 4.2156], [-9.8348, -5.4953, -6.7554], [-0.0557, -9.1257, 0.4109], [-3.3454, -9.1287, 2.0081], [0.0824, -5.467, 4.3605], [1.1293, -4.0562, 1.721], [1.1502, -6.8907, 1.7305], [2.1661, -3.2402, 4.1185], [-8.5416, -4.116, 0.429], [-14.2997, -7.7344, -6.5151], [-8.8675, -6.9627, 0.6965], [-7.7136, -3.2681, 2.9865], [-4.3702, -7.7309, -5.4687], [-9.8051, -5.3976, 2.7533], [-6.6424, -1.8344, 0.3616], [-9.927, -1.8939, 1.9445], [-6.5258, -12.7523, -0.3805], [-5.4516, -11.3663, -3.0323], [1.1334, -6.8709, 6.4979], [-4.4203, -10.5523, -0.6288], [-15.3292, -11.3752, -4.1367], [-14.3029, -7.7266, -1.7275], [-8.7384, -6.8811, 5.3927], [-14.2958, -10.5519, -1.7322], [-4.3634, -7.7605, -0.6172], [-3.2328, -12.7815, -1.9824], [-13.2336, -9.1703, -4.3893], [-3.3419, -9.1695, -2.7923], [-6.5191, -5.4784, -5.1728], [1.114, -11.3692, 1.7455], [-5.4721, -6.8831, -7.784], [2.1989, -10.5482, 4.0888], [-8.7701, -11.3874, 0.6585], [-7.6962, -7.754, 3.022], [-15.3651, -6.88, -8.8628], [-7.7135, -10.5637, 3.0462], [2.1999, -7.6943, 4.0998], [-16.4128, -5.4717, -6.7467], [-6.6563, -9.1109, 0.4436], [-9.9378, -9.1731, 1.988], [-7.4035, -5.3858, -2.4084], [-10.7445, -5.4968, -4.4858], [-12.3379, -1.8187, -2.0929], [-9.0577, -1.7588, -0.2881], [-14.0311, -5.4848, -2.6562], [-4.1596, -5.4905, -4.4943], [-5.7144, -1.7668, -2.1149], [-2.3731, -1.7796, -0.2103], [-0.8251, -5.4872, 2.115], [-4.1317, -5.4829, 0.2616], [-12.3233, -9.1405, -6.8892], [-9.0324, -9.1534, -5.0566], [-0.8461, -5.4549, 6.8758], [-4.1442, -5.4828, 5.0262], [-12.3289, -9.148, -2.1236], [-9.0614, -9.1794, -0.2595], [-0.8621, -12.7812, 2.1188], [-4.1519, -12.7787, 0.2853], [-5.7153, -9.1539, 2.6868], [-2.4226, -9.1295, 4.5188], [-7.4468, -5.5476, 2.1539], [-10.6988, -5.4633, 0.2564], [-5.7239, -9.1244, -6.8802], [-15.5941, -9.154, -5.0575], [-7.4467, -5.4723, 6.8842], [2.4471, -5.4726, 5.0252], [-5.7272, -9.1518, -2.1062], [-2.4272, -9.1407, -0.2445], [-7.4463, -12.7939, 2.1332], [-10.7477, -12.78, 0.2778], [0.8564, -9.1327, 2.6681], [-9.0112, -9.1313, 4.4919], [-6.2734, -3.9834, -0.7957]]}}}, {"form": 2, "energy, eV": {"r²SCAN": 0.37, "PBEsol": 0.41, "RPBE": 0.37}, "in r²SCAN": {"parts": [{"part": "Al interstitial", "neighbours": {"Al": "1 at 2.39, 1 at 2.43, 1 at 2.47, 1 at 2.59, 2 at 2.63, 1 at 2.75", "Ni": "1 at 2.52, 2 at 2.60"}}], "other atoms far off any site, with that distance": [["Al", 0.93]]}}, {"form": 3, "energy, eV": {"r²SCAN": 0.41, "PBEsol": 0.48, "RPBE": 0.41}, "in r²SCAN": {"parts": [{"part": "Al interstitial", "neighbours": {"Al": "1 at 2.41, 1 at 2.46, 1 at 2.52, 1 at 2.59, 1 at 2.61, 1 at 2.72, 1 at 2.82", "Ni": "1 at 2.48, 1 at 2.55, 1 at 2.77"}}], "dumbbell": "Al and Al share Al's site, 2.41 Å apart.", "other atoms far off any site, with that distance": [["Al", 1.11]]}}, {"form": 4, "energy, eV": {"r²SCAN": 0.45, "PBEsol": 0.43, "RPBE": 0.37}, "in r²SCAN": {"parts": [{"part": "Al interstitial", "neighbours": {"Ni": "1 at 2.35, 1 at 2.49, 1 at 2.54", "Al": "2 at 2.41, 1 at 2.43, 1 at 2.56, 2 at 2.69"}}], "other atoms far off any site, with that distance": [["Al", 0.84], ["Al", 0.61], ["Al", 0.61]]}}], "hops, with energies likewise": [{"hop": 1, "from form": 2, "to form": 2, "moves": ["Al goes 0.75 Å", "Al goes 0.75 Å"], "saddle, eV": {"r²SCAN": 0.41, "PBEsol": 0.45, "RPBE": 0.41}, "r²SCAN Vineyard prefactor from form 1, THz": 46.0}, {"hop": 2, "from form": 3, "to form": 2, "moves": ["Al goes 0.73 Å", "Al goes 0.67 Å, from off the sites to Al's site"], "saddle, eV": {"r²SCAN": 0.44, "PBEsol": 0.49, "RPBE": 0.44}, "r²SCAN Vineyard prefactor from form 1, THz": 27.0}, {"hop": 3, "from form": 4, "to form": 2, "moves": ["Al goes 1.4 Å, from Al's site to off the sites", "Al goes 1.39 Å, from off the sites to Al's site"], "saddle, eV": {"r²SCAN": 0.49, "PBEsol": 0.49, "RPBE": 0.43}, "r²SCAN Vineyard prefactor from form 1, THz": 8.6, "note": "To within 0.15 Å, its saddle is also that of hop 4, and they share its rate in the diffusion."}, {"hop": 4, "from form": 4, "to form": 3, "moves": ["Al goes 0.95 Å", "Al goes 0.79 Å, from Al's site to off the sites"], "saddle, eV": {"r²SCAN": 0.49, "PBEsol": 0.49, "RPBE": 0.43}, "r²SCAN Vineyard prefactor from form 1, THz": 8.6, "note": "To within 0.15 Å, its saddle is also that of hop 3, and they share its rate in the diffusion."}, {"hop": 5, "from form": 2, "to form": 3, "moves": ["Al goes 1.56 Å", "Al goes 1.07 Å, from Al's site to off the sites"], "saddle, eV": {"r²SCAN": 0.7, "PBEsol": 0.73, "RPBE": 0.66}, "r²SCAN Vineyard prefactor from form 1, THz": 100.0, "note": "To within 0.15 Å, its saddle is also that of hops 6 and 7, and they share its rate in the diffusion."}, {"hop": 6, "from form": 2, "to form": 3, "moves": ["Al goes 1.39 Å", "Al goes 1.15 Å, from off the sites to Al's site"], "saddle, eV": {"r²SCAN": 0.7, "PBEsol": 0.73, "RPBE": 0.66}, "r²SCAN Vineyard prefactor from form 1, THz": 100.0, "note": "To within 0.15 Å, its saddle is also that of hops 5 and 7, and they share its rate in the diffusion."}, {"hop": 7, "from form": 2, "to form": 2, "moves": ["Al goes 1.78 Å", "Al goes 0.88 Å, from Al's site to off the sites"], "saddle, eV": {"r²SCAN": 0.7, "PBEsol": 0.73, "RPBE": 0.66}, "r²SCAN Vineyard prefactor from form 1, THz": 100.0, "note": "To within 0.15 Å, its saddle is also that of hops 5 and 6, and they share its rate in the diffusion."}, {"hop": 8, "from form": 2, "to form": 3, "moves": ["Al goes 2.26 Å", "Al goes 1.47 Å, from Al's site to off the sites"], "saddle, eV": {"r²SCAN": 0.77, "PBEsol": 0.78, "RPBE": 0.71}, "r²SCAN Vineyard prefactor from form 1, THz": 75.0, "note": "To within 0.15 Å, its saddle is also that of hops 9, 10 and 11, and they share its rate in the diffusion."}, {"hop": 9, "from form": 3, "to form": 2, "moves": ["Al goes 1.86 Å along about ⟨100⟩", "Al goes 1.19 Å, from off the sites to Al's site", "Al goes 1.16 Å, from Al's site to off the sites"], "saddle, eV": {"r²SCAN": 0.77, "PBEsol": 0.78, "RPBE": 0.71}, "r²SCAN Vineyard prefactor from form 1, THz": 75.0, "note": "To within 0.15 Å, its saddle is also that of hops 8, 10 and 11, and they share its rate in the diffusion."}, {"hop": 10, "from form": 3, "to form": 3, "moves": ["Al goes 1.89 Å along about ⟨211⟩", "Al goes 1.23 Å, from Al's site to off the sites"], "saddle, eV": {"r²SCAN": 0.77, "PBEsol": 0.79, "RPBE": 0.71}, "r²SCAN Vineyard prefactor from form 1, THz": 75.0, "note": "To within 0.15 Å, its saddle is also that of hops 8, 9 and 11, and they share its rate in the diffusion."}, {"hop": 11, "from form": 2, "to form": 3, "moves": ["Al goes 2.08 Å along about ⟨212⟩, from Al's site to off the sites", "Al goes 1.86 Å along about ⟨2-12⟩, from off the sites to Al's site"], "saddle, eV": {"r²SCAN": 0.77, "PBEsol": 0.78, "RPBE": 0.71}, "r²SCAN Vineyard prefactor from form 1, THz": 75.0, "note": "To within 0.15 Å, its saddle is also that of hops 8, 9 and 10, and they share its rate in the diffusion."}, {"hop": 12, "from form": 3, "to form": 2, "moves": ["Al goes 1.84 Å", "Al goes 1.24 Å, from off the sites to Al's site"], "saddle, eV": {"r²SCAN": 0.75, "PBEsol": 0.78, "RPBE": 0.71}, "r²SCAN Vineyard prefactor from form 1, THz": 53.0}, {"hop": 13, "from form": 4, "to form": 3, "moves": ["Al goes 1.69 Å along about ⟨11-2⟩, from Al's site to off the sites", "Al goes 1.52 Å along about ⟨100⟩, from off the sites to Al's site", "Al goes 1.31 Å, from Al's site to off the sites"], "saddle, eV": {"r²SCAN": 0.81, "PBEsol": 0.72, "RPBE": 0.65}, "r²SCAN Vineyard prefactor from form 1, THz": 8.2, "note": "To within 0.15 Å, its saddle is also that of this hop in another orientation, and they share its rate in the diffusion."}], "directions": {"along a": {"the hops in one period of r²SCAN's route, each in some orientation and sense": [11, 6, 11, 6], "limiting hop": {"r²SCAN": 11, "PBEsol": 13, "RPBE": 13}, "migration barrier, eV": {"r²SCAN": 0.77, "PBEsol": 0.72, "RPBE": 0.65, "spread": "0.12 eV, or 17% of their mean size"}, "form 1 isn't on this route, whose barrier from its own lowest form is, in eV": {"r²SCAN": 0.41, "PBEsol": 0.38, "RPBE": 0.33}, "each method's limiting saddle over the plain Al interstitial, eV": {"r²SCAN": 0.41, "PBEsol": 0.32, "RPBE": 0.28}, "activation energy, with its formation, eV": {"r²SCAN": 2.8, "PBEsol": 2.73, "RPBE": 2.49, "spread": "0.30 eV, or 11% of their mean size"}, "r²SCAN migration volume": -2.7, "rates": {"r²SCAN unstable mode, i THz": 1.9, "r²SCAN Vineyard prefactor from form 1, in the fixed cell, THz": 75.0, "prefactor with thermal expansion, as used, THz": 29.0, "prefactor in a method with another limiting hop or lowest form, from r²SCAN's vibrations of those, with thermal expansion, as used, THz": {"PBEsol": 22.0, "RPBE": 22.0}, "log10 of the passages over one such saddle each way, per second, over the number of defects in the lowest form": {"100 °C": {"r²SCAN": 3.0, "PBEsol": 3.6, "RPBE": 4.6, "spread": 1.6}, "300 °C": {"r²SCAN": 6.7, "PBEsol": 7.0, "RPBE": 7.6, "spread": 0.9}, "400 °C": {"r²SCAN": 7.7, "PBEsol": 7.9, "RPBE": 8.5, "spread": 0.8}}}, "log10 of the defect's own diffusion coefficient at 300 °C, in cm²/s": {"r²SCAN": -8.3, "PBEsol": -8.1, "RPBE": -7.4}, "limiting saddle, in r²SCAN": {"moving atoms": [{"element": "Al", "off the straight line": 0.21, "neighbours": {"Al": "2 at 2.45, 1 at 2.48, 1 at 2.62, 1 at 2.75, 1 at 3.07", "Ni": "1 at 2.53, 1 at 2.59, 1 at 2.68"}}, {"element": "Al", "off the straight line": 0.24, "neighbours": {"Ni": "1 at 2.35, 1 at 2.52, 1 at 2.61", "Al": "1 at 2.46, 1 at 2.51, 1 at 2.54, 1 at 2.62, 1 at 2.65, 1 at 2.69"}}], "structure": {"elements, in order": "Al97Ni32", "positions": [[-12.0061, -4.0545, -3.1147], [-12.0643, -6.874, -2.9955], [-10.8824, -3.2483, -0.6935], [-8.7261, -4.0615, -4.1172], [-1.1833, -7.689, 7.8271], [-8.7244, -6.9128, -4.1194], [-7.7229, -3.2586, -1.7286], [-4.3847, -7.6928, 8.8899], [-9.8045, -5.4968, -1.9853], [-0.0433, -9.1652, 5.1656], [-3.3016, -9.1074, 6.7191], [-6.5238, -5.4906, -0.4029], [-5.4593, -4.0623, -3.0391], [-5.4822, -6.9228, -3.0513], [-4.4336, -3.2519, -0.6836], [-15.1828, -4.4079, -4.6554], [-7.6887, -7.8143, 7.6904], [-15.3012, -6.9777, -4.0988], [-15.542, -3.2271, -2.4996], [2.1145, -7.749, 8.9857], [-3.31, -5.6292, -2.0037], [-6.5773, -9.1486, 5.1319], [2.9266, -8.4885, 6.6194], [-6.4772, -5.4622, 4.3472], [-5.4494, -4.0708, 1.7331], [-5.4638, -6.9076, 1.7462], [-4.4087, -3.2411, 4.1184], [-2.227, -4.1216, 0.6704], [-7.7172, -7.7184, -6.5033], [-2.2151, -6.9312, 0.6646], [-1.14, -3.2528, 3.0154], [-10.9674, -7.7396, -5.4067], [-3.234, -5.5011, 2.801], [-0.076, -1.5272, 0.5416], [-3.3328, -1.8444, 1.9522], [-13.0925, -12.856, -0.3989], [-12.0443, -11.3595, -3.0286], [-5.4394, -6.8814, 6.5031], [-11.0074, -10.5412, -0.6453], [-8.7537, -11.3654, -4.1307], [-7.6949, -7.7267, -1.7351], [-2.1507, -6.89, 5.4084], [-7.7059, -10.5364, -1.7523], [-10.977, -7.7256, -0.6341], [-9.8298, -12.7674, -1.9838], [-6.639, -9.1707, -4.3773], [-9.9391, -9.1301, -2.7856], [-12.9376, -5.6127, -5.2363], [-5.4401, -11.386, 1.7426], [-12.0635, -6.8797, -7.7614], [-4.3657, -10.5585, 4.0973], [-2.1642, -11.3975, 0.6349], [-1.102, -7.7299, 3.0311], [-8.756, -6.917, -8.9391], [-1.1239, -10.5633, 3.0179], [-4.3901, -7.719, 4.1222], [-9.8029, -5.5027, -6.76], [-0.0599, -9.0974, 0.4039], [-3.3358, -9.1466, 1.9827], [0.0618, -5.4392, 4.3378], [1.0487, -4.03, 1.6301], [1.1714, -6.8918, 1.8081], [2.1681, -3.2823, 4.105], [-8.7224, -4.0771, 0.6611], [-14.2998, -7.7564, -6.5193], [-8.7395, -6.9097, 0.6537], [-7.6878, -3.2578, 3.0424], [-4.4016, -7.7591, -5.3956], [-9.814, -5.476, 2.7814], [-6.6591, -1.8336, 0.4185], [-9.9461, -1.856, 1.9916], [-6.5259, -12.7739, -0.3983], [-5.4464, -11.3857, -3.025], [0.9499, -6.8425, 6.4744], [-4.4045, -10.5826, -0.6499], [-15.3338, -11.3761, -4.0924], [-14.3308, -7.7337, -1.7477], [-8.6422, -6.8167, 5.3105], [-14.2722, -10.5654, -1.7235], [-4.4397, -7.7517, -0.6331], [-3.2299, -12.9076, -1.9975], [-13.2185, -9.1141, -4.3617], [-3.3471, -9.1585, -2.7786], [-6.5233, -5.4832, -5.1822], [1.0992, -11.3603, 1.7204], [-5.424, -6.8633, -7.734], [2.1791, -10.5614, 4.1378], [-8.745, -11.3753, 0.6149], [-7.722, -7.7344, 3.0311], [-15.3218, -6.8839, -8.8694], [-7.6902, -10.4298, 2.8837], [2.2138, -7.741, 4.1059], [-16.4613, -5.4999, -6.8172], [-6.6297, -9.154, 0.3846], [-9.9611, -9.1537, 1.9381], [-13.0956, -5.8004, -0.3241], [-13.5398, -3.4128, -1.084], [-7.4296, -5.4937, -2.6547], [-10.6778, -5.5016, -4.488], [-12.2102, -1.8089, -2.1626], [-9.0135, -1.8215, -0.2351], [-14.0711, -5.3535, -2.6083], [-4.1494, -5.5288, -4.5337], [-5.8117, -1.7919, -2.0742], [-2.3731, -1.912, -0.3425], [-0.8594, -5.5106, 2.1217], [-4.1692, -5.5105, 0.2836], [-12.2936, -9.1393, -6.8928], [-9.0152, -9.1414, -5.0312], [-0.8882, -5.4474, 6.8951], [-4.1358, -5.4724, 5.0414], [-12.3174, -9.1216, -2.1091], [-9.0143, -9.1346, -0.2861], [-0.8579, -12.7994, 2.0989], [-4.1498, -12.8138, 0.2687], [-5.7084, -9.1313, 2.6464], [-2.4124, -9.1348, 4.4796], [-7.4287, -5.4925, 2.121], [-10.7061, -5.4909, 0.2858], [-5.7279, -9.1438, -6.8442], [-15.6001, -9.1649, -5.0415], [-7.4182, -5.4926, 6.8986], [2.437, -5.5071, 5.0382], [-5.7178, -9.1562, -2.1215], [-2.4428, -9.166, -0.2668], [-7.4685, -12.7604, 2.1921], [-10.7203, -12.7715, 0.2829], [0.8685, -9.1426, 2.6581], [-8.9819, -9.2354, 4.6871]]}}}, "along b": {"the hops in one period of r²SCAN's route, each in some orientation and sense": [4, 2, 1, 2, 4], "limiting hop": {"r²SCAN": 4, "PBEsol": 4, "RPBE": 3}, "migration barrier, eV": {"r²SCAN": 0.49, "PBEsol": 0.49, "RPBE": 0.43, "spread": "0.06 eV, or 13% of their mean size"}, "form 1 isn't on this route, whose barrier from its own lowest form is, in eV": {"r²SCAN": 0.12, "PBEsol": 0.08, "RPBE": 0.06}, "activation energy, with its formation, eV": {"r²SCAN": 2.51, "PBEsol": 2.5, "RPBE": 2.28, "spread": "0.24 eV, or 10% of their mean size"}, "r²SCAN migration volume": 0.2, "rates": {"r²SCAN unstable mode, i THz": 1.6, "r²SCAN Vineyard prefactor from form 1, in the fixed cell, THz": 8.6, "prefactor with thermal expansion, as used, THz": 9.1, "prefactor in a method with another limiting hop or lowest form, from r²SCAN's vibrations of those, with thermal expansion, as used, THz": {"RPBE": 9.1}, "log10 of the passages over one such saddle each way, per second, over the number of defects in the lowest form": {"100 °C": {"r²SCAN": 6.3, "PBEsol": 6.3, "RPBE": 7.1, "spread": 0.8}, "300 °C": {"r²SCAN": 8.6, "PBEsol": 8.6, "RPBE": 9.1, "spread": 0.5}, "400 °C": {"r²SCAN": 9.3, "PBEsol": 9.3, "RPBE": 9.7, "spread": 0.4}}}, "log10 of the defect's own diffusion coefficient at 300 °C, in cm²/s": {"r²SCAN": -6.3, "PBEsol": -6.4, "RPBE": -5.9}, "limiting saddle, in r²SCAN": {"moving atoms": [{"element": "Al", "off the straight line": 0.02, "neighbours": {"Ni": "1 at 2.39, 1 at 2.47, 1 at 2.55", "Al": "1 at 2.42, 1 at 2.45, 1 at 2.49, 1 at 2.56, 1 at 2.59, 1 at 2.98"}}, {"element": "Al", "off the straight line": 0.02, "neighbours": {"Al": "1 at 2.42, 1 at 2.49, 2 at 2.57, 1 at 2.66, 1 at 2.75", "Ni": "2 at 2.46, 1 at 2.61"}}], "structure": {"elements, in order": "Al97Ni32", "positions": [[-13.1022, -5.465, -0.3922], [-12.0591, -4.0672, -3.0325], [-12.068, -6.9029, -3.1008], [-10.9964, -3.2219, -0.6474], [-8.7462, -4.0461, -4.1398], [-1.0814, -7.7323, 7.789], [-8.7218, -6.8605, -4.1709], [-7.7022, -3.2312, -1.7455], [-4.4666, -7.7607, 8.9257], [-9.7955, -5.3512, -2.037], [-0.059, -9.1581, 5.1809], [-3.3592, -9.0905, 6.7542], [-6.5395, -5.4772, -0.4066], [-5.4497, -4.0702, -3.0214], [-5.4911, -6.8978, -3.0461], [-4.4129, -3.2397, -0.6458], [-15.3279, -4.0798, -4.104], [-7.7146, -7.717, 7.8122], [-15.314, -6.9126, -4.1117], [-14.2966, -3.2572, -1.7367], [2.168, -7.7222, 8.8863], [-3.2397, -5.5001, -1.9885], [-6.6384, -9.1479, 5.1912], [3.244, -9.1374, 6.7639], [-6.5257, -5.4904, 4.3459], [-5.4573, -4.0567, 1.7314], [-5.4524, -6.8863, 1.741], [-4.4114, -3.254, 4.0995], [-2.1692, -4.0668, 0.6404], [-7.6935, -7.734, -6.5335], [-2.2344, -6.8635, 0.6203], [-1.1213, -3.2687, 3.0285], [-10.9914, -7.7105, -5.4396], [-3.2227, -5.4741, 2.78], [-0.0778, -1.849, 0.4145], [-3.345, -1.8369, 1.9747], [-13.1084, -12.7804, -0.376], [-12.1358, -11.395, -3.1318], [-5.5165, -6.9137, 6.4909], [-10.3811, -10.906, -1.3223], [-8.8132, -11.3603, -4.0495], [-7.7512, -7.6842, -1.7254], [-2.1125, -6.8939, 5.3287], [-7.6823, -10.5492, -1.7039], [-10.8441, -7.455, -0.8719], [-9.7784, -13.2042, -2.0642], [-6.653, -9.1456, -4.3887], [-9.917, -8.9675, -2.9503], [-13.1062, -5.478, -5.1748], [-5.4631, -11.3744, 1.7397], [-12.0511, -6.9029, -7.808], [-4.4141, -10.5453, 4.1193], [-2.2269, -11.3932, 0.6294], [-1.0894, -7.701, 3.0491], [-8.7622, -6.9017, -8.8977], [-1.1467, -10.5832, 3.0452], [-4.4147, -7.7314, 4.1245], [-9.8239, -5.4889, -6.7594], [-0.6555, -9.063, 0.755], [-3.3523, -9.1294, 1.9772], [0.0756, -5.4587, 4.3524], [1.1367, -4.0635, 1.7507], [1.1844, -6.9131, 1.6758], [2.1902, -3.2384, 4.1263], [-8.7358, -4.0366, 0.6563], [-14.2798, -7.7293, -6.5018], [-8.7269, -6.8764, 0.695], [-7.6941, -3.2309, 3.0407], [-4.4041, -7.7338, -5.4019], [-9.8068, -5.4763, 2.7947], [-6.6422, -1.831, 0.3991], [-9.9257, -1.8174, 1.9835], [-6.548, -12.7749, -0.3993], [-5.47, -11.3669, -3.0482], [1.1368, -6.8965, 6.5], [-4.5084, -10.5686, -0.6569], [-15.3159, -11.3614, -4.1006], [-14.2331, -7.759, -1.7197], [-8.7586, -6.8898, 5.4355], [-14.246, -10.5209, -1.6847], [-4.5093, -7.6926, -0.6606], [-3.2478, -12.7723, -1.981], [-13.1962, -9.132, -4.3543], [-3.3752, -9.1344, -2.7833], [-6.5134, -5.4826, -5.1707], [1.1462, -11.5466, 1.8739], [-5.4419, -6.934, -7.8037], [2.1795, -10.5559, 4.1619], [-8.7551, -11.3504, 0.7394], [-7.6286, -7.6771, 3.0915], [-15.3335, -6.9011, -8.8968], [-7.6495, -10.5742, 3.0847], [2.1334, -7.7032, 4.1355], [-16.3674, -5.5354, -6.7187], [-6.6855, -9.1144, 0.4295], [-9.7247, -9.0549, 2.1842], [1.7131, 5.0845, 0.3575], [-7.4341, -5.457, -2.674], [-10.7261, -5.4614, -4.5173], [-12.3319, -1.8391, -2.1145], [-9.014, -1.8193, -0.2739], [-14.0201, -5.5071, -2.6379], [-4.1373, -5.4958, -4.4862], [-5.7174, -1.8296, -2.1177], [-2.4374, -1.8332, -0.2706], [-0.8363, -5.4936, 2.0934], [-4.1619, -5.4728, 0.2598], [-12.3043, -9.1322, -6.8958], [-9.0106, -9.1363, -5.102], [-0.8361, -5.4966, 6.8556], [-4.1502, -5.5147, 5.0124], [-12.1893, -9.1798, -2.0619], [-9.0897, -9.1241, -0.2111], [-0.867, -12.8123, 2.1119], [-4.1669, -12.7938, 0.2659], [-5.7156, -9.1339, 2.6509], [-2.4312, -9.1321, 4.5041], [-7.4244, -5.4547, 2.1214], [-10.7007, -5.4243, 0.2742], [-5.7188, -9.1467, -6.8776], [-15.5868, -9.1366, -5.0166], [-7.4553, -5.4701, 6.9148], [2.448, -5.4729, 5.0399], [-5.7804, -9.1244, -2.1325], [-2.5996, -9.1276, -0.3712], [-7.4307, -12.8036, 2.1217], [-10.71, -12.7823, 0.2273], [0.8944, -9.184, 2.5761], [-9.0102, -9.1309, 4.5187]]}}}, "along c": {"the hops in one period of r²SCAN's route, each in some orientation and sense": [12, 5], "limiting hop": {"r²SCAN": 12, "PBEsol": 6, "RPBE": 6}, "migration barrier, eV": {"r²SCAN": 0.75, "PBEsol": 0.73, "RPBE": 0.66, "spread": "0.09 eV, or 13% of their mean size"}, "form 1 isn't on this route, whose barrier from its own lowest form is, in eV": {"r²SCAN": 0.38, "PBEsol": 0.37, "RPBE": 0.34}, "each method's limiting saddle over the plain Al interstitial, eV": {"r²SCAN": 0.38, "PBEsol": 0.32, "RPBE": 0.29}, "activation energy, with its formation, eV": {"r²SCAN": 2.78, "PBEsol": 2.74, "RPBE": 2.5, "spread": "0.27 eV, or 10% of their mean size"}, "r²SCAN migration volume": -0.4, "rates": {"r²SCAN unstable mode, i THz": 1.8, "r²SCAN Vineyard prefactor from form 1, in the fixed cell, THz": 53.0, "modes too soft to be harmonic, which count as 1.0 THz, with a slightly unstable one negative": [0.8], "prefactor with thermal expansion, as used, THz": 46.0, "prefactor in a method with another limiting hop or lowest form, from r²SCAN's vibrations of those, with thermal expansion, as used, THz": {"PBEsol": 31.0, "RPBE": 31.0}, "log10 of the passages over one such saddle each way, per second, over the number of defects in the lowest form": {"100 °C": {"r²SCAN": 3.5, "PBEsol": 3.6, "RPBE": 4.6, "spread": 1.1}, "300 °C": {"r²SCAN": 7.0, "PBEsol": 7.1, "RPBE": 7.7, "spread": 0.7}, "400 °C": {"r²SCAN": 8.0, "PBEsol": 8.0, "RPBE": 8.5, "spread": 0.5}}}, "log10 of the defect's own diffusion coefficient at 300 °C, in cm²/s": {"r²SCAN": -7.7, "PBEsol": -7.7, "RPBE": -7.0}, "limiting saddle, in r²SCAN": {"moving atoms": [{"element": "Al", "off the straight line": 0.13, "neighbours": {"Ni": "1 at 2.36, 1 at 2.44, 1 at 2.51", "Al": "3 at 2.39, 1 at 2.61, 1 at 2.79"}}, {"element": "Al", "off the straight line": 0.12, "neighbours": {"Al": "1 at 2.39, 1 at 2.54, 1 at 2.55, 1 at 2.59, 1 at 2.87, 1 at 2.96, 1 at 3.00", "Ni": "1 at 2.42, 1 at 2.50, 1 at 2.52"}}], "structure": {"elements, in order": "Al97Ni32", "positions": [[-11.9648, -4.0525, -3.0246], [-12.0673, -6.8649, -3.015], [-10.9805, -3.2301, -0.6475], [-8.754, -4.0468, -4.1042], [-1.1242, -7.7066, 7.8131], [-8.7426, -6.8914, -4.1109], [-7.7024, -3.2404, -1.7198], [-4.4051, -7.7034, 8.9086], [-9.8244, -5.4839, -1.9652], [-0.0573, -9.1554, 5.1708], [-3.2956, -9.1196, 6.7529], [-6.5514, -5.4916, -0.3816], [-5.4329, -4.1197, -2.9768], [-5.6909, -6.9806, -3.1602], [-4.6104, -3.1475, -0.5446], [-15.4417, -4.2001, -4.1809], [-7.677, -7.5993, 7.8838], [-15.1973, -6.9349, -4.2783], [-14.1871, -2.7885, -2.365], [2.1749, -7.7105, 8.9085], [-3.4343, -6.1474, -2.3016], [-6.5092, -9.0412, 5.0464], [3.1169, -9.1231, 6.7682], [-6.5118, -5.482, 4.3819], [-5.4161, -4.1115, 1.7812], [-5.4404, -6.8941, 1.7493], [-4.3631, -3.2497, 4.1117], [-2.4756, -3.9481, 1.2009], [-7.6707, -7.7068, -6.4739], [-2.1725, -6.8391, 0.6393], [-1.0175, -3.2229, 3.1449], [-11.0139, -7.725, -5.3578], [-3.2023, -5.6672, 2.9413], [-0.0652, -1.899, 0.3489], [-3.3315, -1.6512, 2.034], [-13.1166, -12.7323, -0.3789], [-12.0482, -11.3433, -3.02], [-5.4423, -6.8395, 6.5288], [-11.016, -10.5364, -0.6276], [-8.7401, -11.3649, -4.0917], [-7.7468, -7.7252, -1.6956], [-2.1487, -6.895, 5.4375], [-7.723, -10.5622, -1.7171], [-11.0194, -7.7114, -0.6348], [-9.8077, -12.7585, -1.9601], [-6.6428, -9.1862, -4.338], [-9.9423, -9.131, -2.7653], [-13.0651, -5.4507, -5.1906], [-5.4577, -11.3764, 1.7421], [-12.0238, -6.8856, -7.7715], [-4.3695, -10.5615, 4.0909], [-2.1784, -11.3555, 0.6512], [-1.1002, -7.7178, 3.0393], [-8.7297, -6.9157, -8.8689], [-1.1355, -10.5349, 3.0216], [-4.3907, -7.7193, 4.1534], [-9.8082, -5.4938, -6.7463], [-0.0688, -9.1287, 0.4221], [-3.3475, -9.0865, 1.9844], [0.0728, -5.4919, 4.4033], [1.1313, -4.0663, 1.7444], [1.1243, -6.8881, 1.7665], [2.1586, -3.2568, 4.1257], [-8.7544, -4.0734, 0.6515], [-14.2685, -7.7644, -6.5752], [-8.7745, -6.9037, 0.6722], [-7.6923, -3.2618, 3.0243], [-4.4192, -7.757, -5.4314], [-9.8049, -5.4825, 2.8023], [-6.6968, -1.7837, 0.4549], [-9.9341, -1.8446, 1.9787], [-6.524, -12.7898, -0.3819], [-5.4596, -11.3879, -3.0116], [1.1176, -6.8942, 6.5189], [-4.4037, -10.5589, -0.6522], [-15.3416, -11.3668, -4.1202], [-14.2714, -7.7099, -1.7357], [-8.7284, -6.8967, 5.442], [-14.3144, -10.5219, -1.738], [-4.5145, -7.7951, -0.5788], [-3.2301, -12.7896, -1.9738], [-13.2211, -9.1493, -4.3782], [-3.374, -9.0707, -2.7985], [-6.5577, -5.4047, -5.1927], [1.1226, -11.363, 1.7562], [-5.4851, -6.9033, -7.8119], [2.1555, -10.5529, 4.144], [-8.7621, -11.3695, 0.6626], [-7.7399, -7.7279, 3.0293], [-15.3433, -6.8823, -8.8952], [-7.7208, -10.5569, 3.0395], [2.2159, -7.7413, 4.148], [-16.4213, -5.4933, -6.7712], [-6.6779, -9.169, 0.428], [-9.9441, -9.1531, 1.9899], [-13.0976, -5.4531, -0.3705], [-15.5376, -4.3355, -1.151], [-7.4716, -5.473, -2.6295], [-10.7206, -5.485, -4.4948], [-12.2084, -1.7454, -2.1581], [-9.0192, -1.8226, -0.2597], [-14.0514, -5.4104, -2.637], [-4.2064, -5.5488, -4.5426], [-5.7672, -1.8162, -2.1186], [-2.425, -1.9555, -0.3421], [-0.859, -5.4679, 2.175], [-4.1391, -5.4618, 0.0998], [-12.2934, -9.1455, -6.8682], [-9.0111, -9.1216, -5.0033], [-0.8504, -5.4824, 6.9043], [-4.1343, -5.4607, 5.0937], [-12.3237, -9.1159, -2.1167], [-9.0423, -9.1332, -0.2554], [-0.8599, -12.7715, 2.1109], [-4.1363, -12.7917, 0.2794], [-5.7274, -9.1361, 2.66], [-2.4221, -9.123, 4.4924], [-7.4164, -5.4911, 2.12], [-10.7308, -5.4829, 0.2865], [-5.7168, -9.1345, -6.9099], [-15.6017, -9.1575, -5.065], [-7.4372, -5.4477, 6.8853], [2.4513, -5.4929, 5.0517], [-5.7637, -9.1683, -2.0994], [-2.4421, -9.1019, -0.2562], [-7.4423, -12.7961, 2.125], [-10.7388, -12.7806, 0.2838], [0.868, -9.1267, 2.6757], [-8.9571, -9.1858, 4.6296]]}}}}, "for reference, copper's vacancy, calculated alike": {"migration barrier, eV": {"r²SCAN": 0.81, "PBEsol": 0.82, "RPBE": 0.69}, "activation energy, with its formation, eV": {"r²SCAN": 1.96, "PBEsol": 2.07, "RPBE": 1.68}}, "doubts": ["Some of these results are doubtful; see the notes after them."], "notes_on_the_results": {"doubts": ["The potential's search left paths untried or unsettled that might be lower along a and along c."]}, "run_times": ["r²SCAN relaxation of the crystal, and its stresses in each functional, in our DFT code (16 atoms): 195 s on 16 vCPUs (AMD EPYC).", "r²SCAN relaxation in our DFT code (128 atoms): 8 s on one H200.", "r²SCAN single point, with a search for lower electronic states, in our DFT code (128 atoms): 19 s on one H200.", "PBEsol single point, with a search for lower electronic states, in our DFT code (128 atoms): 12 s on one H200.", "RPBE single point, with a search for lower electronic states, in our DFT code (128 atoms): 12 s on one H200.", "r²SCAN vibrations in our DFT code, 2 runs (128 atoms): 22 to 23 s each on one H200.", "search for forms and paths on a learned potential (129 atoms): 6,532 s on 16 vCPUs (AMD EPYC).", "r²SCAN single points on proposed structures in our DFT code, 5 runs (129 atoms): 139 to 487 s each on 16 vCPUs (AMD EPYC, Intel Xeon).", "r²SCAN relaxation in our DFT code, 5 runs (129 atoms): 35 to 563 s each on 16 vCPUs (AMD EPYC 9755, AMD EPYC 9R45, Intel Xeon).", "r²SCAN climbing-image elastic band in our DFT code, 4 runs (129 atoms): 199 to 1,115 s each on 16 vCPUs (AMD EPYC, AMD EPYC 9755, AMD EPYC 9R45, Intel Xeon).", "r²SCAN climbing-image elastic band in our DFT code, 18 runs (129 atoms): 19 to 36 s each on one H100.", "r²SCAN relaxation in our DFT code, 7 runs (129 atoms): 10 to 17 s each on one H100.", "r²SCAN single point, with a search for lower electronic states, in our DFT code, 17 runs (129 atoms): 255 to 732 s each on 16 vCPUs (AMD EPYC, AMD EPYC 9R45, Intel Xeon, Intel Xeon 6975P-C, Intel Xeon Platinum 8488C).", "PBEsol single point, with a search for lower electronic states, in our DFT code, 17 runs (129 atoms): 83 to 377 s each on 16 vCPUs (AMD EPYC, AMD EPYC 9R45, Intel Xeon, Intel Xeon 6975P-C).", "RPBE single point, with a search for lower electronic states, in our DFT code, 17 runs (129 atoms): 90 to 293 s each on 16 vCPUs (AMD EPYC, AMD EPYC 9755, AMD EPYC 9R45, Intel Xeon, Intel Xeon 6975P-C).", "r²SCAN vibrations, for some of the atoms, in our DFT code, 11 runs (129 atoms): 2,114 to 6,701 s each on 16 vCPUs (AMD EPYC, AMD EPYC 9R45, Intel Xeon, Intel Xeon 6975P-C).", "r²SCAN vibrations, for some of the atoms, in our DFT code, 34 runs (129 atoms): 91 to 123 s each on one H100."]}